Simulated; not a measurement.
{"formula": "Fr2NaHgF6", "space_group": "Fm-3m", "property": "band gap", "method": {"name": "HSE06, without phonons or spin–orbit coupling", "program": "The DFT code, with its own PAW data", "known_error": "We have no test on such magnets, and in our tests on 44 magnetic insulators of 3d metals HSE06 missed the measured gap by 0.7 eV on average."}, "notes": ["HSE06 with spin–orbit coupling isn't set up here for magnets.", "Spin–orbit coupling, which is left out, may change this gap.", "The remaining notes are on the crystal's structure and ground state.", "Nearly all the compounds of Fr from which the hull is built are copies of like elements' compounds, so a missing competing phase is likelier than usual.", "Without a U, r²SCAN can turn an insulating oxide or halide with moments into a metal.", "r²SCAN can give a metal moments that are too large, or that the real one lacks, and can choose the wrong order."], "caution": "The crystal's structure or ground state is in some doubt; see the notes after the results.", "values": {"band_gap_eV": 0.7, "gap_type": null, "least_direct_gap_eV": null, "band_gap_with_spin_orbit_eV": null, "sizes_of_the_largest_moments_within_atomic_spheres_μB": {"Hg": 0.33, "F": 0.12}}, "structure": {"cell": {"a": 9.083}, "sites": [["Fr", "8c", 0.25, 0.25, 0.25], ["Na", "4a", 0, 0, 0], ["Hg", "4b", 0.5, 0.5, 0.5], ["F", "24e", 0.2578, 0, 0]], "relaxed_in": "r²SCAN", "starting_structure": "a guess, made by putting other elements into another crystal's structure, with its cell estimated from like compounds, by learned potentials and a fit to DFT's volumes"}, "ground_state": {"method": "r²SCAN", "program": "dft", "energy_above_hull_meV_per_atom": 0, "band_gap_eV": 0.0, "band_gap_with_spin_orbit_eV": 0.0, "magnetic_order": "ferromagnetic"}, "notes_on_the_results": {"notes": ["By itself the majority spin has a gap of 5.96 eV, and the minority spin one of 0.70.", "The band edges were sought over the whole zone, but the least direct gap wasn't.", "HSE06's state is the lowest that the DFT code found in a search among other orbitals, spin states and valences, in the ground state's cell and magnetic order.", "It lies 14 meV per atom below the state that HSE06 reaches without a search, which has no gap.", "Its orbitals appear to be complex ones, which carry currents even without spin–orbit coupling, since the DFT code gave up the symmetry between k and −k for them.", "Exact exchange can favour those in a structure that is held symmetric, whereas a distortion might favour real orbitals, with another gap.", "The search can miss a lower state, and doesn't try orders of the charges or orbitals that need a larger cell.", "The gap is from a k-mesh of 125 points, and changes by under 1% on one of 343.", "The structure was relaxed as a metal's, since r²SCAN leaves it no gap.", "The remaining notes are on the crystal's structure and ground state.", "The Hg ions lie on a symmetry axis and, by a rough count from the net moment, may have their d level partly filled. Uniform strains that split it led to no clearly lower state, but no run started from a Jahn–Teller distortion that alternates from ion to ion. So r²SCAN could have missed a gap that needs such a distortion, or an order of the orbitals or charges."]}, "run_times": {"this_property": ["HSE06 single point (10 atoms, 5×5×5 k-mesh, spin-polarised): 33 s on 16 vCPUs (Intel Xeon).", "HSE06 search for a lower state of the electrons (10 atoms, 5×5×5 k-mesh, spin-polarised): 23 min on 16 vCPUs (Intel Xeon).", "HSE06 single point with a search for the band edges (10 atoms, 5×5×5 k-mesh, spin-polarised): 4.2 min on 16 vCPUs (Intel Xeon).", "HSE06 single point with a search for the band edges, on a denser k-mesh (10 atoms, 7×7×7 k-mesh, spin-polarised): 5.0 min on 16 vCPUs (Intel Xeon).", "Together these used 8.7 vCPU-hours."]}}